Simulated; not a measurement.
{"property": "nucleation of a metal on a surface: a small cluster, flat against heaped", "metal": "Fe", "atoms": 6, "substrate": "α-cristobalite SiO₂(101) with 2.4 OSiMe₃ and 2.4 OH per nm²", "series": ["Fe clusters on α-cristobalite SiO₂(101) with 2.4 OSiMe₃ and 2.4 OH per nm², by the number of atoms", "Clusters of 6 atoms on α-cristobalite SiO₂(101) with 2.4 OSiMe₃ and 2.4 OH per nm², by the metal", "Clusters of 6 Fe atoms, by the substrate"], "slab": "The slab was cut from the bulk crystal, with two sheets of tetrahedra. Its lowest layers are held at the bulk's places, and their cut bonds are capped with H. Its top was annealed with the learned potential PET-MAD-S 1.6, and r²SCAN+rVV10 then chose among several forms. SiMe₃ took the place of H in half of the silanols. Its cell has 160 atoms. The groups are crowded, and this is one of several ways to place them.", "method": "Plane-wave PAW DFT, with a dipole correction, a 2×2 k-mesh and 0.03 eV of Gaussian smearing, from which the energies are extrapolated to none. r²SCAN+rVV10 (cutoff 570 eV) chose the structures. PBEsol (510 eV) and rev-vdW-DF2 (510 eV) relaxed those again wherever they give a value, with no wider search. All are on r²SCAN+rVV10's lattice. HSE06+D3(BJ) (510 eV) gives single points on r²SCAN+rVV10's structures. In the DFT code each final energy had a search for lower electronic states with collinear spins, which doesn't try every magnetic order. There is no spin–orbit, zero-point or thermal term, and no vibrations were calculated. The free atom is in each method's lowest state, which needn't be the real atom's.", "search": "The learned potentials PET-MAD-S v1.6.0 and PET-OMat-S v1.0.0 (with D3) and a third one relaxed 630 random, grown and altered starts, some of them as deep as the lone adatom, and any that split or came within 4.3 Å of its periodic image was dropped. r²SCAN+rVV10 at 450 eV on a 1×1 k-mesh shifted off Γ began to relax 41 of their low structures, and went on with 16, of which 3 had the full settings. A potential also chose some of the relaxations' steps, but every structure here ends on DFT's own forces (at most 0.06 eV/Å, or 0.08 in the other relaxed methods).", "definitions": "A cluster is heaped if an atom sits on top of others, or stands over 1.2 Å above one and clearly further from the slab, so an upright one counts. Any other is called flat, and can be tilted, puckered or even three-dimensional. Either may be a saddle. One under which a bond of the slab has parted counts apart, as reacted. Reactions, alloying and defects weren't searched for. But for their difference, the energies are of the lower of flat and heaped, and a positive binding is a gain.", "known_errors": "This method missed our own marks against measurements. In r²SCAN+rVV10, dimers' binding on metals had a median error of 47% (0.09 eV; always guessing the measured median gives 34%), too strong in 6 of 14, with the right sign in 10 of 11 changes over 0.1 eV. Lone atoms' binding, nearly all on metals, had a median error of 26% (0.53 eV; always guessing the measured median gives 15%), too strong in 21 of 26, with the right sign in 48 of 62 changes over 0.1 eV. Whether the flat cluster of six is the lower gave the observed wetting in 50 of 59 pairs, and wrongly said 'wets' in 9 and 'does not wet' in 0, while guessing that metals alone are wetted gets 50. No nitride, silica or passivated face was among these. A search of twice the effort from another seed, on 25 random pairs of this sort, ended over 0.1 eV lower for 8 of 129 structures and as much higher for 1 (by at most 1.2 eV, or 11% of that one's binding against free atoms). It found 6 forms that the first hadn't, and missed 3. With a denser mesh (and a metal one layer thicker) or a wider sheet, the binding per atom of 12 clusters of four against free atoms moved by at most 0.09 eV (2%). Heaped less flat moved by at most 0.11 eV (10% of its mean size), but for one case whose new search missed the lowest heap, by 2.0 eV.", "doubts": ["Some of these results are doubtful; see the notes after them."], "energies_eV": {"binding per atom, against lone adatoms": {"r²SCAN+rVV10": 1.89, "PBEsol": 2.54, "rev-vdW-DF2": 2.21, "HSE06+D3(BJ)": 1.23}, "binding of the last atom, against a lone adatom": {"r²SCAN+rVV10": 2.53, "PBEsol": 3.03, "rev-vdW-DF2": 2.76}, "energy per atom over the bulk metal": {"r²SCAN+rVV10": 2.26, "PBEsol": 2.46, "rev-vdW-DF2": 2.26}, "binding per atom, against free atoms": {"r²SCAN+rVV10": 2.63, "PBEsol": 3.2, "rev-vdW-DF2": 2.77, "HSE06+D3(BJ)": 1.78}, "binding against two clusters, of 4 and 2 atoms": {"r²SCAN+rVV10": 3.71, "PBEsol": 3.17, "rev-vdW-DF2": 3.27, "HSE06+D3(BJ)": 3.36}, "binding against two clusters, of 3 and 3 atoms": {"r²SCAN+rVV10": 4.43, "PBEsol": 3.98, "rev-vdW-DF2": 4.09}}, "agreement_on_the_sign": {"binding per atom, against lone adatoms": "all 4 methods agree"}, "forms_not_found": {"flat": "Of the flat structures that r²SCAN+rVV10 followed, 13 became heaped."}, "reacted_over_the_lowest_intact_in_r²SCAN+rVV10_eV": -2.78, "structures_in_r²SCAN+rVV10": {"surface_cell_ang": [[12.86, 0.0], [-2.05, 12.69]], "heaped": {"shape": "three-dimensional", "raised_atoms": 4, "distances_between_neighbours_ang": [2.3, 2.31, 2.31, 2.32, 2.33, 2.33, 2.33, 2.35, 2.35, 2.36, 2.67, 2.78, 3.01], "each_atom's_nearest_in_the_slab_ang": ["H 2.70, H 2.76", "H 2.66", "O 2.16, H 2.46", "H 2.48, H 2.48, C 2.80", "H 2.09, C 2.52", "H 2.62"], "heights_over_the_clean_slab's_highest_atom_but_H_ang": [-0.23, 1.23, -1.84, -0.31, -1.41, 0.91], "largest_move_of_a_slab_atom_but_H_ang": 0.79, "bader_charge_e": 0.29, "atoms'_Hirshfeld_moments_muB": [3.2, 3.5, 3.1, 3.1, 3.1, 3.5], "moment_of_the_cell_muB": 20.0, "highest_filled_and_lowest_empty_level_on_the_mesh_from_the_vacuum_eV": [-3.53, -2.75], "binding_within_the_cluster_lifted_off_and_frozen_eV": 14.41, "binding_of_that_frozen_cluster_to_the_slab_eV": 1.34, "distance_to_its_periodic_image_ang": 9.9, "atoms_from_its_middle_ang": ["Fe 1.50 0.00 0.04", "Fe -0.04 -0.94 1.51", "Fe 0.06 0.90 -1.56", "Fe -1.51 0.06 -0.03", "Fe 0.02 -1.36 -1.14", "Fe -0.03 1.35 1.18"], "nearest_slab_atoms_ang": ["H 0.69 -3.23 -0.49", "O -0.60 2.31 -3.05", "H 0.64 3.11 -0.65", "H -3.98 -0.05 0.12", "H -3.47 0.89 -1.31", "C 0.68 -3.77 -1.46", "H 1.36 -3.27 -2.15", "H -0.33 -3.80 -1.87", "H -1.75 -2.75 0.58", "H 2.38 -0.54 -2.45", "H 3.22 2.09 0.55", "H -0.97 3.17 -2.81", "C -4.16 0.86 -0.46", "H -3.95 1.72 0.18", "O 0.19 0.41 -4.54", "O -0.82 -2.01 -4.03", "H 4.70 0.26 -0.33", "Si -0.62 1.80 -4.62"]}, "reacted": {"shape": "three-dimensional", "distances_between_neighbours_ang": [2.25, 2.3, 2.31, 2.37, 2.39, 2.4, 2.42, 2.42, 2.43, 2.57, 2.67, 2.69, 3.18], "each_atom's_nearest_in_the_slab_ang": ["H 1.67, H 1.70", "H 1.71, C 2.09", "H 1.72, O 2.04, C 2.28", "H 1.78, O 2.09", "H 1.74, H 1.76, O 1.88", "C 2.03"], "heights_over_the_clean_slab's_highest_atom_but_H_ang": [0.45, 0.22, -1.97, -1.29, -1.85, -0.67], "slab_bonds_parted": {"C–H": 2, "H–O": 1}, "largest_move_of_a_slab_atom_but_H_ang": 1.66, "bader_charge_e": 3.05, "atoms'_Hirshfeld_moments_muB": [2.9, 2.8, 2.8, 3.0, 3.1, 3.0], "moment_of_the_cell_muB": 18.0, "highest_filled_and_lowest_empty_level_on_the_mesh_from_the_vacuum_eV": [-3.59, -2.9], "distance_to_its_periodic_image_ang": 10.5, "atoms_from_its_middle_ang": ["Fe 0.77 -0.45 1.30", "Fe -0.87 1.16 1.07", "Fe -0.95 0.69 -1.12", "Fe 1.21 1.14 -0.44", "Fe 0.95 -1.20 -1.00", "Fe -1.12 -1.34 0.19"], "nearest_slab_atoms_ang": ["H 1.79 -1.50 0.50", "H -0.04 0.54 2.43", "H 0.55 0.28 -1.86", "O 1.82 -2.19 -2.34", "C -1.29 -3.35 -0.04", "O -1.92 1.22 -2.83", "O 2.35 2.36 -1.69", "C -2.20 2.28 -0.08", "H 1.62 2.45 1.21", "H -2.72 2.28 0.91", "H -3.02 1.91 -0.71", "H -0.59 -3.62 -0.84", "H 3.43 -0.46 -0.93", "H -0.95 -3.83 0.88", "H -2.53 1.97 -2.87", "C 2.54 3.05 1.06", "H 3.87 0.65 0.38", "H -4.01 -1.61 -0.04", "H -3.42 -1.66 -1.70", "Si 2.94 3.62 -0.68", "C 4.20 0.23 -0.58", "C -3.95 -2.24 -0.93", "Si -3.02 -3.79 -0.51", "H 3.37 2.49 1.49", "H 4.30 1.04 -1.31", "Si -1.60 0.47 -4.27", "O -0.90 -0.92 -3.95", "H 0.23 4.31 0.77", "Si 2.47 2.29 -3.34", "Si 2.09 -2.68 -3.81"]}}, "states_in_HSE06+D3(BJ)": {"heaped": {"moment_of_the_cell_muB": 20.0, "highest_filled_and_lowest_empty_level_on_the_mesh_from_the_vacuum_eV": [-3.66, -1.94]}, "clean slab": {"band_edges_from_the_vacuum_on_a_2x2_mesh_through_Gamma_eV": [-7.51, -0.78]}}, "lone_adatom": {"binding_against_the_free_atom_eV": {"r²SCAN+rVV10": 0.74, "PBEsol": 0.65, "rev-vdW-DF2": 0.57, "HSE06+D3(BJ)": 0.54}, "in_r²SCAN+rVV10": {"each_atom's_nearest_in_the_slab_ang": ["O 2.13"], "heights_over_the_clean_slab's_highest_atom_but_H_ang": [-1.87], "largest_move_of_a_slab_atom_but_H_ang": 0.64, "bader_charge_e": 0.17, "atoms'_Hirshfeld_moments_muB": [3.8], "moment_of_the_cell_muB": 4.0, "highest_filled_and_lowest_empty_level_on_the_mesh_from_the_vacuum_eV": [-3.44, -1.77]}}, "free_atom's_unpaired_electrons": {"r²SCAN+rVV10": 4.0, "PBEsol": 4.0, "rev-vdW-DF2": 4.0, "HSE06+D3(BJ)": 4.0}, "bulk_metal_cohesive_energy_eV": {"r²SCAN+rVV10": 4.88, "PBEsol": 5.66, "rev-vdW-DF2": 5.03}, "clean_slab_in_r²SCAN+rVV10": {"band_edges_from_the_vacuum_on_a_2x2_mesh_through_Gamma_eV": [-6.86, -0.93]}, "other_runs": "Those of the lone adatom, the clean slab and the other references are in this pair's record of two atoms, and each smaller cluster's in its own.", "notes_on_the_results": {"doubts": ["Under the lone adatom, a slab atom over 4.5 Å away moved by 0.6 Å, so its energy may include a change of the surface itself.", "The lone adatom lies 1.9 Å below the slab's highest atom but H, and so in the surface or a hollow of it.", "Under the heaped cluster of 5, a slab atom over 4.5 Å away moved by 0.7 Å, so its energy may include a change of the surface itself.", "An atom of the heaped cluster of 5 lies 1.8 Å below the slab's highest atom but H, and so in the surface or a hollow of it.", "Under the heaped cluster, a slab atom over 4.5 Å away moved by 0.7 Å, so its energy may include a change of the surface itself.", "An atom of the heaped cluster lies 1.8 Å below the slab's highest atom but H, and so in the surface or a hollow of it.", "In r²SCAN+rVV10 the lone adatom has sunk into the surface, while 4 of the 6 atoms of the cluster that the energies use lie over 1.5 Å higher. So its bindings against lone adatoms include the cost of bringing those up, and don't say how atoms bind when they meet on top of the surface.", "With 2, 3, 4, 5 and 6 Fe a reacted structure lies lower in r²SCAN+rVV10, so the intact ones that the energies use are only metastable.", "The program questioned the state or energy of the lone adatom in HSE06+D3(BJ) (dispersion_reference_change)."]}, "run_times": ["relaxations with a learned potential, and not DFT, 4 runs (166 atoms): 2 to 41 s each on one shared H100.", "search for a cluster's structures on the learned potential PET-MAD-S v1.6.0 (166 atoms): 3,340 s on 8 vCPUs (AMD EPYC).", "search for a cluster's structures on the learned potential PET-OMat-S v1.0.0 (166 atoms): 1,347 s on 8 vCPUs (Intel Xeon).", "r²SCAN+rVV10 points of a first look at a cluster (first steps chosen on PET-MAD-S v1.6.0, corrected to them), in the DFT code, 18 runs (166 atoms): 21 to 55 s each on one H100.", "r²SCAN+rVV10 points of a first look at a cluster (first steps chosen on PET-OMat-S v1.0.0, corrected to them), in the DFT code, 16 runs (166 atoms): 23 to 42 s each on one H100.", "r²SCAN+rVV10 points of a first look at a cluster, in the DFT code, 5 runs (166 atoms): 14 to 16 s each on one H100.", "r²SCAN+rVV10 points that relax a cluster (first steps chosen on PET-MAD-S v1.6.0, corrected to them), in the DFT code, 8 runs (166 atoms): 73 to 127 s each on one H100.", "r²SCAN+rVV10 points that relax a cluster, in the DFT code, 4 runs (166 atoms): 18 to 24 s each on one H100.", "r²SCAN+rVV10 points that relax a cluster, with the search for lower states, in the DFT code, 2 runs (166 atoms): 55 to 59 s each on one H100.", "search for a cluster's structures at the lone adatom's depth, on the learned potential PET-MAD-S v1.6.0, 3 runs (166 atoms): 636 to 1,081 s each on 16 vCPUs (AMD EPYC, Intel Xeon).", "search for a cluster's structures at the lone adatom's depth, on the learned potential PET-OMat-S v1.0.0, 3 runs (166 atoms): 408 to 699 s each on 16 vCPUs (AMD EPYC, Intel Xeon).", "r²SCAN+rVV10 points that relax a cluster (first steps chosen on PET-OMat-S v1.0.0, corrected to them), in the DFT code, 3 runs (166 atoms): 142 to 179 s each on one H100.", "r²SCAN+rVV10 points that relax a cluster, with the search for lower states (first steps chosen on PET-MAD-S v1.6.0, corrected to them), in the DFT code (166 atoms): 113 s on one H100.", "PBEsol points that relax a cluster, with the search for lower states, in the DFT code (166 atoms): 59 s on one H100.", "rev-vdW-DF2 points that relax a cluster, with the search for lower states, in the DFT code (166 atoms): 49 s on one H100.", "HSE06+D3(BJ) single point of a cluster on its slab, with the search for lower states, in the DFT code (166 atoms): 371 s on one H100.", "r²SCAN+rVV10 single points of a cluster lifted off its slab, with the search for lower states, in the DFT code (6 atoms): 18 s on one H100."]}